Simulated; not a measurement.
{"property": "segregation of a dopant, solute or vacancy to a planar fault", "host": "TaSi2", "host_structure": "C40", "fault": "stacking fault on (0 0 0 1), with a shift of 1/6[2 -1 -1 0]", "guest": "S on a site of Si", "series": ["Guests on sites of Si at the stacking fault on (0 0 0 1), with a shift of 1/6[2 -1 -1 0] in C40 TaSi2"], "definition": "A segregation energy is that of the cell with the guest at a site, less that with it at the reference, 12.1 Å from the fault's middle. A negative one means that the fault binds the guest.", "method": "r²SCAN, with plane waves and PAW, in a fixed periodic cell of 144 sites, in which the faults lie 26 Å apart and the guest 9.6 Å from its images. The learned potential PET-MAD, which knows no charge, relaxed 15 starts, with the guest or its neighbours pushed off each site. r²SCAN relaxed every atom, from each ideal site, keeping each start's symmetry. The plane waves faded out smoothly about a cutoff of 330 eV, with Gaussian smearing of 0.2 eV, and energies are taken to zero width. It was relaxed on 3×3×1 k-points, and its energy is on 8×8×2. The DFT code's search for lower electronic states ran on each final structure, on the coarser mesh, and included magnetic ones. PBEsol and RPBE repeated the main sites as single points on r²SCAN's structures, at 300 and 300 eV. The structures were scaled by 0.998 for PBEsol and 1.011 for RPBE, which brings the pure host to that functional's own volume. There is no spin–orbit coupling, and no vibration or temperature. Neighbours are listed out to 3.11 Å, or to 1.22 times the nearest one's distance if that is more.", "known_errors": "These segregation energies haven't been checked against measurements. Wider or longer cells, or denser k-meshes, moved the energies of ten substitutional solutes in nonmagnetic elemental metals by 0.005 eV (5%) on average, and at most by 0.02. Larger cells weren't tried in compounds. A search with three times the starts and no symmetry changed one of 13 cases drawn at random, none of them an interstitial, by over 0.01 eV. That was Ni in TiN, by 0.06, which can leave its site in several directions. A metal's expansion is an estimate, corrected by the finer mesh's stress and a guessed stiffness, and can differ by 0.05 Å from its relaxed structure's.", "segregation_energy_on_the_site_nearest_the_fault's_middle_eV": {"r2SCAN": -0.291, "PBEsol": -0.249, "RPBE": -0.26}, "agreement": "The methods agree on the sign. They span 0.042, or 16% of their mean size.", "lowest_site_near_the_fault": {"height_ang": 1.13, "segregation_energy_eV": {"r2SCAN": -0.482, "PBEsol": -0.433, "RPBE": -0.46}}, "sites": [{"height_ang": -1.11, "segregation_energy_eV": {"r2SCAN": -0.291, "PBEsol": -0.249, "RPBE": -0.26}, "r2SCAN": {"without_the_guest": {"neighbours_ang": "2 Si at 2.553, 1 Si at 2.600, 1 Ta at 2.623, 1 Ta at 2.635, 1 Ta at 2.698, 1 Ta at 2.718, 1 Si at 2.848, 1 Ta at 2.861, 1 Si at 2.885", "bader_charge_e": -0.46}, "neighbours_ang": "1 Ta at 2.549, 1 Si at 2.561, 1 Ta at 2.590, 1 Ta at 2.602, 1 Si at 2.632, 1 Ta at 2.666, 1 Si at 2.726, 1 Si at 2.938, 1 Ta at 2.940, 1 Si at 2.989", "move_off_the_site_ang": 0.08, "bader_charge_e": -1.09, "segregation_on_the_coarser_mesh_eV": -0.293}}, {"height_ang": 1.13, "segregation_energy_eV": {"r2SCAN": -0.482, "PBEsol": -0.433, "RPBE": -0.46}, "r2SCAN": {"without_the_guest": {"neighbours_ang": "2 Si at 2.601, 1 Ta at 2.662, 1 Ta at 2.677, 1 Si at 2.707, 2 Ta at 2.745, 2 Si at 2.784, 1 Ta at 2.783", "bader_charge_e": -0.48}, "neighbours_ang": "1 Ta at 2.561, 1 Ta at 2.590, 1 Ta at 2.617, 1 Ta at 2.694, 1 Si at 2.756, 1 Si at 2.761, 1 Si at 2.789, 1 Ta at 2.814, 1 Si at 2.830, 1 Si at 2.934", "move_off_the_site_ang": 0.1, "bader_charge_e": -1.06, "segregation_on_the_coarser_mesh_eV": -0.477}}, {"height_ang": -3.31, "segregation_energy_eV": {"r2SCAN": -0.164}, "r2SCAN": {"without_the_guest": {"neighbours_ang": "1 Si at 2.538, 1 Si at 2.553, 1 Si at 2.574, 1 Ta at 2.582, 1 Ta at 2.606, 2 Ta at 2.713, 1 Ta at 2.849, 1 Si at 2.850, 1 Si at 2.858", "bader_charge_e": -0.48}, "neighbours_ang": "1 Ta at 2.523, 1 Si at 2.553, 1 Ta at 2.558, 1 Ta at 2.611, 1 Ta at 2.644, 1 Si at 2.646, 1 Si at 2.668, 1 Si at 2.957, 1 Si at 2.971, 1 Ta at 2.974, 1 Si at 3.104", "move_off_the_site_ang": 0.11, "bader_charge_e": -1.11, "segregation_on_the_coarser_mesh_eV": -0.172}}, {"height_ang": -12.06, "segregation_energy_eV": {"r2SCAN": 0.003}, "r2SCAN": {"without_the_guest": {"neighbours_ang": "2 Si at 2.549, 2 Ta at 2.604, 1 Si at 2.622, 2 Ta at 2.724, 1 Ta at 2.825, 2 Si at 2.828", "bader_charge_e": -0.47}, "neighbours_ang": "2 Ta at 2.546, 2 Ta at 2.657, 1 Si at 2.660, 2 Si at 2.667, 1 Ta at 2.889, 2 Si at 2.919", "move_off_the_site_ang": 0.06, "bader_charge_e": -1.08, "segregation_on_the_coarser_mesh_eV": 0.011}}, {"height_ang": 12.11, "role": "the reference", "stands_at_eV": 0.0, "r2SCAN": {"without_the_guest": {"neighbours_ang": "2 Si at 2.550, 2 Ta at 2.604, 1 Si at 2.623, 2 Ta at 2.724, 1 Ta at 2.825, 2 Si at 2.827", "bader_charge_e": -0.47}, "neighbours_ang": "2 Ta at 2.545, 2 Ta at 2.657, 1 Si at 2.661, 2 Si at 2.668, 1 Ta at 2.887, 2 Si at 2.917", "move_off_the_site_ang": 0.06, "bader_charge_e": -1.08}}], "change_in_the_fault's_energy_for_each_percent_of_those_sites_mJ_per_m2": {"about": "It's an estimate for dilute guests spread at random, with no segregation. One part sums the energies on the 3 atomic planes of Si nearest the fault, and is uncertain by about 0.2, from the reference alone. The other is from the fault's own stress, as each per cent changes the lattice by −0.003%, taken as alike along all axes.", "r2SCAN": -15.3, "its_parts": {"from_the_sites": -15.2, "from_the_lattice": -0.2}}, "relaxation_volume_at_the_reference_from_the_cell's_pressure_r2SCAN_ang3": -0.2, "clean_fault_r2SCAN": {"energy_mJ_per_m2": 368, "expansion_along_the_normal_ang": 0.12, "volume_for_each_site_ang3": 14.46}, "perfect_crystal_r2SCAN": {"space_group": "P6_222 (180)", "unstrained_cell_to_which_the_indices_refer": {"a_ang": 4.776, "b_ang": 4.776, "c_ang": 6.558, "alpha": 90.0, "beta": 90.0, "gamma": 120.0}, "bulk_modulus_at_fixed_shape_and_sites_GPa": 196}, "structures_r2SCAN": {"about": "The atoms are those nearest the guest, in Å from it, with z along the fault's normal.", "cell_ang": [[9.552, 0.0, 0.0], [-4.776, 8.273, 0.0], [-1.194, 2.068, 26.35]], "at_a_height_of_-1.11_ang": ["S 0.000 0.000 0.000", "Ta 1.196 0.837 -2.090", "Si 0.040 -2.560 0.033", "Ta -1.123 0.840 2.178", "Ta -2.319 -1.178 -0.014", "Si -1.243 -0.437 -2.278", "Ta 2.392 -1.177 -0.015", "Si 1.270 -0.496 2.361", "Si -2.390 1.708 0.032", "Ta 0.026 2.939 -0.017", "Si 2.459 1.700 0.038", "Si 1.228 -2.008 -2.172", "Si -1.170 -1.932 2.281", "Si -1.172 2.150 -2.165", "Si 1.225 2.222 2.271", "Ta -1.169 -3.253 -2.150", "Ta 1.234 -3.253 2.245", "Si 3.607 -0.420 -2.159", "Si -3.546 -0.490 2.271", "Ta -3.558 0.862 -2.154", "Ta 3.616 0.859 2.252", "Si -1.156 3.644 2.273", "Si 1.220 3.725 -2.164", "Si 0.004 0.115 4.503", "Ta 0.026 -1.208 -4.357", "Si -0.015 1.526 -4.349", "Si -3.566 -1.986 -2.156", "Si 3.624 -1.911 2.276", "Si -2.373 -4.056 0.034"], "at_the_reference": ["S 0.000 0.000 0.000", "Ta 1.274 0.606 -2.117", "Ta 0.112 -1.405 2.120", "Ta -2.244 -1.423 -0.001", "Ta 0.112 2.656 0.002", "Si -2.303 1.332 0.001", "Si -1.157 -0.722 -2.293", "Si 0.048 1.363 2.292", "Ta 2.500 -1.443 0.000", "Si 0.183 -2.911 -0.006", "Si 2.613 1.300 0.008", "Si -2.236 -0.022 2.193", "Si -1.098 1.948 -2.193", "Si 2.567 -0.025 2.190", "Si 1.306 -2.210 -2.191", "Ta -3.474 0.612 -2.184", "Ta -2.267 2.704 2.187", "Ta -1.089 -3.504 -2.188", "Ta 2.489 2.696 2.191", "Si -2.333 -2.849 2.178", "Si 1.301 3.447 -2.179", "Si 2.444 -2.849 2.186", "Si 3.689 -0.691 -2.186", "Si -1.071 -0.691 4.365", "Si 0.066 1.272 -4.368", "Ta 0.110 -1.452 -4.384", "Ta 1.313 0.632 4.385", "Si -3.482 -2.207 -2.181", "Si 0.169 4.120 2.181"]}, "run_times": ["r²SCAN relaxation of the perfect crystal, in the DFT code (9 atoms): 55 s on 8 vCPUs (AMD EPYC).", "a search of a boundary's structures on the learned potential PET-MAD (36 atoms): 29 s on 16 vCPUs (AMD EPYC).", "r²SCAN relaxation of a fault, with single points of it and of the perfect crystal, in the DFT code (36 atoms): 494 s on 16 vCPUs (AMD EPYC).", "a search of a guest's sites and forms on the learned potential PET-MAD (144 atoms): 55 s on 16 vCPUs (AMD EPYC).", "r²SCAN runs of the wide cell without a guest, in the DFT code, 2 runs (144 atoms): 403 to 1,024 s each on 16 vCPUs (Intel Xeon, Intel Xeon 6975P-C).", "r²SCAN relaxation and single point of a guest at one site, in the DFT code, 5 runs (144 atoms): 1,105 to 5,974 s each on 32 vCPUs (AMD EPYC 9755, Intel Xeon).", "PBEsol search for the perfect crystal's volume, in the DFT code (9 atoms): 19 s on 8 vCPUs (AMD EPYC).", "PBEsol single points on r²SCAN's structures, in the DFT code, 3 runs (144 atoms): 805 to 2,654 s each on 16 vCPUs (AMD EPYC, AMD EPYC 9755, Intel Xeon).", "RPBE search for the perfect crystal's volume, in the DFT code (9 atoms): 19 s on 8 vCPUs (AMD EPYC).", "RPBE single points on r²SCAN's structures, in the DFT code, 3 runs (144 atoms): 446 to 1,622 s each on 16 vCPUs (AMD EPYC, Intel Xeon)."]}